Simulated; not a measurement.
{"material": "P4₁2₁2 TeO₂(110) on Fm-3m CaF₂(111)", "family": "junctions of semiconductors and insulators", "design": {"substrate": "CaF2", "film": "TeO2", "fit": 1}, "method": "One abrupt interface between two stoichiometric slabs in vacuum, at 0 K, with the film strained to the substrate. Each crystal was relaxed beforehand in r²SCAN+rVV10 in VASP. The learned potential PET-MAD ranked its faces and endings, and with D3 chose the arrangement, and but for a ferromagnet set the film's thinning and inner displacements and each slab's far face, which DFT holds as they are. r²SCAN+rVV10 in our DFT code (PAW, 480 eV, dipole correction) relaxed up to 6 Å on each side of the interface, and the same atoms of each slab alone, for up to three pairs of endings. The values are those of the pair with the highest work of separation less what its two cuts cost in the potential. Band edges are those of the unstrained bulk crystals in HSE06, plus any spin–orbit shift from r²SCAN in VASP, lined up by the atoms' potentials in each slab's middle, and followed to the interface along any field there.", "check_against_measurements": {"summary": "The valence offsets were compared with published measurements on 103 pairs, whatever face was measured, and the conduction offsets on 40, many of them derived from measured gaps. They were 0.91 and 0.93 eV off (root mean square). Half of the valence offsets were within 0.38 eV, but 19 missed by over 1 eV, and the worst by 3.9 eV. Sorted afterwards, those with a face that is said to be made neutral by a partly filled plane, or with a warning of a field, did no better than predicting no change, and those with a gap of over 6 eV were about 1.2 eV off. The work and the dipole are unchecked. About a fifth of the library was added after this comparison: most of its magnets, ordered alloys and semimetals, every crystal of over 24 atoms, and those with Pr, Nd or a noble gas.", "properties": {"valence offset": {"bar": "missed, with a mean error in a change of 0.92 eV, against a bar of 0.35 and 1.76 for predicting no change", "least_change_taken_as_resolved": "0.95 eV"}, "conduction offset": {"bar": "missed, with a mean error in a change of 0.70 eV, against a bar of 0.35 and 1.42 for predicting no change", "least_change_taken_as_resolved": "0.95 eV"}}}, "known_limit": "An outer plane is only partly filled on TeO₂(110) (which keeps Te₂ of a plane of Te₄). Such a face's bare levels may be far from a real surface's, and so may the line-up where the crystals hardly bond. The comparison with measurements didn't count these among its partly filled polar planes. Where a line on other endings gives only their values, their warnings weren't printed. Such an ending may have a field, charge in its bands, next to no gap or rearranged atoms, as about half of those in a test of junctions did. Our DFT code often warns that a k-mesh, which is shifted off Γ, lacks the crystal's symmetry. For 107 bulk crystals with that warning, the HSE06 gaps were within 0.1 eV of VASP's. Its effect on the slabs is untested.", "warnings": ["Nothing tests whether the two crystals would react, or whether this interface could be grown. Other faces, endings or oxygen contents can give very different values."], "caution": "Some of these results are doubtful; see the notes after them.", "substrate": {"formula": "CaF2", "space_group": "Fm-3m", "lattice_lengths_A": [5.427, 5.427, 5.427], "face": "(111)", "cells_in_the_ending": 1, "outer_planes_before_relaxing": "F, Ca at 0.8 Å, F at 1.6 Å", "hse06_gap_eV": 9.49, "spin_orbit_coupling_included": false, "bare_ionisation_energy_eV": 9.66, "bare_electron_affinity_eV": 0.17}, "film": {"formula": "TeO2", "space_group": "P4_12_12", "lattice_lengths_A": [4.776, 4.776, 7.6], "face": "(110)", "cells_in_the_ending": 1, "outer_planes_before_relaxing": "Te₂, O₂ at 0.4 Å, O₂ at 1.3 Å, O₂ at 2.0 Å", "hse06_gap_eV": 4.13, "spin_orbit_coupling_included": true, "bare_ionisation_energy_eV": 6.22, "bare_electron_affinity_eV": 2.09}, "fit": "1 cell of TeO₂(110) on 4 of CaF₂(111), with [1-10] along [1-21], in 51.0 Å² and 144 atoms; the film is strained by +1.0% and −1.6% in the plane and −0.4% along its normal", "values": {"valence_offset_eV": 2.75, "conduction_offset_eV": -2.62, "work_of_separation_J_per_m2": 0.35, "shortest_distance_across_A": 2.41, "interface_dipole_eV": -0.7, "alignment": "straddling (type I), with the lower conduction edge in TeO₂ and the higher valence edge in TeO₂"}, "standard_errors": {}, "definitions": {"valence_offset_eV": "The film's valence edge less the substrate's.", "conduction_offset_eV": "The film's conduction edge less the substrate's.", "work_of_separation_J_per_m2": "The energy to part the interface into two relaxed slabs, with the film still strained.", "shortest_distance_across_A": "The shortest distance between an atom of the substrate and one of the film.", "interface_dipole_eV": "How far joining raises the film's levels against the substrate's, from where a common vacuum level puts them."}, "search": ["the learned potential PET-MAD, with D3's dispersion, relaxed 32 placings of 2 pairs of endings, and has a work of separation of 0.41 J/m² for this one", "CaF₂ ends, before relaxing and in one cell of its face, in F, Ca at 0.8 Å, F at 1.6 Å", "TeO₂ ends, before relaxing and in one cell of its face, in Te₂, O₂ at 0.4 Å, O₂ at 1.3 Å, O₂ at 2.0 Å"], "other_endings": ["in the same DFT with TeO₂ ending in O, Te₂ at 0.5 Å, O at 0.8 Å, O₂ at 1.7 Å, which ranks 0.05 J/m² behind: valence offset +2.92 eV, conduction offset −2.44 eV, dipole −0.10 eV and work of separation 0.38 J/m²"], "bonding": "shortest distance across 2.41 Å (O–Ca, the film's atom first); contacts within 1.17 times their covalent radii and 0.7 Å of both atoms' shortest: O–Ca 3.9 per nm² at 2.41–2.80 Å", "structure": {"cell_A": [[0.0, 6.647, 0.0], [-7.675, 0.0, 0.0], [0.0, 0.0, 53.76]], "symbols": "F Ca F F Ca F F Ca F F Ca F F Ca F F Ca F F Ca F F Ca F F Ca F F Ca F F Ca F F Ca F F Ca F F Ca F F Ca F F Ca F F Ca F F Ca F F Ca F F Ca F F Ca F F Ca F F Ca F F Ca F Te Te O O O O O O O O Te Te Te Te O O O O O O O O Te Te Te Te O O O O O O O O Te Te Te Te O O O O O O O O Te Te Te Te O O O O O O O O Te Te Te Te O O O O O O O O Te Te", "substrate_atoms": 72, "positions_from_the_learned_potential_A": [[-3.83, 0.0, 6.77], [-1.92, 1.11, 7.58], [-3.83, 2.22, 8.37], [-1.92, 1.11, 9.91], [-3.84, 2.21, 10.69], [-3.84, 6.64, 11.48], [-3.84, 2.22, 13.05], [-3.84, 0.0, 13.84], [-1.92, 1.11, 14.62], [-3.84, 0.0, 16.19], [-1.92, 1.11, 16.97], [-3.84, 2.22, 17.75], [-1.92, 1.11, 19.33], [-3.82, 2.22, 20.11], [-3.83, 0.03, 20.91], [-3.78, 2.25, 22.56], [-3.87, 0.03, 23.21], [-1.81, 0.88, 24.13], [-5.75, 3.33, 6.77], [-3.84, 4.43, 7.58], [-5.75, 5.54, 8.37], [-3.84, 4.43, 9.91], [-5.76, 5.54, 10.69], [-5.76, 3.32, 11.48], [-5.76, 5.54, 13.05], [-5.76, 3.32, 13.84], [-3.84, 4.43, 14.62], [-5.76, 3.32, 16.19], [-3.84, 4.43, 16.97], [-5.76, 5.54, 17.75], [-3.84, 4.43, 19.34], [-5.75, 5.54, 20.07], [-5.75, 3.28, 20.92], [-5.74, 5.52, 22.39], [-5.78, 3.3, 23.2], [-3.94, 4.57, 24.09], [-7.67, 0.0, 6.77], [-5.75, 1.11, 7.58], [-7.67, 2.22, 8.37], [-5.76, 1.11, 9.91], [-0.0, 2.21, 10.69], [-7.67, 6.64, 11.48], [-7.67, 2.22, 13.05], [0.0, 0.0, 13.84], [-5.76, 1.11, 14.62], [0.0, 0.0, 16.19], [-5.76, 1.11, 16.97], [-7.67, 2.22, 17.75], [-5.75, 1.11, 19.34], [-0.02, 2.22, 20.11], [-0.0, 6.65, 20.87], [-0.06, 2.22, 22.5], [-7.62, 6.59, 23.13], [-5.81, 1.08, 24.01], [-1.91, 3.33, 6.77], [-7.67, 4.43, 7.58], [-1.91, 5.54, 8.37], [-7.67, 4.43, 9.91], [-1.92, 5.54, 10.69], [-1.92, 3.32, 11.48], [-1.92, 5.54, 13.05], [-1.92, 3.32, 13.84], [-7.67, 4.43, 14.62], [-1.92, 3.32, 16.19], [-7.67, 4.43, 16.97], [-1.92, 5.54, 17.75], [-7.67, 4.43, 19.34], [-1.93, 5.52, 20.1], [-1.93, 3.33, 20.93], [-1.92, 5.52, 22.46], [-1.93, 3.39, 23.4], [-7.59, 4.47, 24.09], [-6.73, 1.9, 46.46], [-0.63, 5.42, 46.47], [-0.63, 0.89, 46.18], [-0.01, 3.42, 46.99], [-6.79, 5.46, 45.37], [-2.01, 4.95, 45.32], [-3.37, 1.52, 44.6], [-6.31, 2.39, 44.66], [-5.28, 6.64, 43.54], [-4.28, 4.04, 43.9], [-4.69, 2.01, 43.45], [-6.7, 5.44, 43.25], [-2.92, 5.23, 43.36], [-1.11, 2.02, 43.14], [-1.58, 4.0, 42.76], [-0.52, 6.59, 43.09], [-7.36, 2.33, 41.92], [-2.52, 1.54, 41.94], [-3.58, 4.94, 41.34], [-6.41, 5.8, 41.18], [-5.44, 3.33, 40.35], [-4.42, 0.74, 40.34], [-4.93, 5.36, 40.08], [-6.84, 2.15, 39.9], [-3.01, 1.92, 39.9], [-1.09, 5.35, 39.75], [-1.56, 0.74, 39.53], [-0.62, 3.33, 39.53], [-7.33, 5.71, 38.57], [-2.53, 5.0, 38.57], [-3.5, 1.55, 37.87], [-6.36, 2.52, 37.87], [-5.44, 0.01, 36.98], [-4.42, 4.06, 36.97], [-4.93, 2.03, 36.71], [-6.84, 5.47, 36.53], [-3.01, 5.24, 36.53], [-1.09, 2.03, 36.38], [-1.56, 4.06, 36.16], [-0.62, 0.0, 36.16], [-7.33, 2.39, 35.21], [-2.53, 1.68, 35.21], [-3.5, 4.88, 34.51], [-6.36, 5.84, 34.5], [-5.44, 3.33, 33.61], [-4.42, 0.74, 33.61], [-4.93, 5.36, 33.35], [-6.84, 2.15, 33.17], [-3.01, 1.92, 33.17], [-1.09, 5.35, 33.02], [-1.56, 0.74, 32.8], [-0.62, 3.33, 32.8], [-7.43, 5.74, 31.74], [-2.6, 4.94, 31.93], [-3.51, 1.71, 31.14], [-6.31, 2.63, 31.16], [-5.49, 0.13, 30.47], [-4.37, 4.13, 30.02], [-4.96, 2.04, 29.95], [-6.74, 5.53, 29.73], [-2.86, 5.26, 29.86], [-0.91, 2.06, 29.6], [-1.41, 4.08, 29.63], [-0.48, 0.01, 29.18], [-7.19, 2.52, 28.49], [-2.38, 1.74, 28.3], [-3.0, 5.11, 27.78], [-5.72, 6.12, 27.9], [-2.4, 2.92, 25.74], [-3.74, 0.43, 26.01], [-4.49, 5.4, 26.68], [-1.96, 1.3, 26.41]], "relaxed_positions_A": [[-3.83, 0.0, 6.77], [-1.92, 1.11, 7.58], [-3.83, 2.22, 8.37], [-1.92, 1.11, 9.91], [-3.84, 2.21, 10.69], [-3.84, 6.64, 11.48], [-3.84, 2.22, 13.05], [-3.84, 0.0, 13.84], [-1.92, 1.11, 14.62], [-3.84, 0.0, 16.19], [-1.92, 1.11, 16.97], [-3.84, 2.22, 17.75], [-1.92, 1.1, 19.31], [-3.82, 2.22, 20.11], [-3.83, 0.02, 20.89], [-3.78, 2.24, 22.51], [-3.85, 0.04, 23.21], [-1.81, 0.92, 24.04], [-5.75, 3.33, 6.77], [-3.84, 4.43, 7.58], [-5.75, 5.54, 8.37], [-3.84, 4.43, 9.91], [-5.76, 5.54, 10.69], [-5.76, 3.32, 11.48], [-5.76, 5.54, 13.05], [-5.76, 3.32, 13.84], [-3.84, 4.43, 14.62], [-5.76, 3.32, 16.19], [-3.84, 4.43, 16.97], [-5.76, 5.54, 17.75], [-3.84, 4.43, 19.32], [-5.74, 5.54, 20.07], [-5.75, 3.29, 20.9], [-5.74, 5.52, 22.37], [-5.77, 3.3, 23.2], [-3.93, 4.55, 24.02], [-7.67, 0.0, 6.77], [-5.75, 1.11, 7.58], [-7.67, 2.22, 8.37], [-5.76, 1.11, 9.91], [-0.0, 2.21, 10.69], [-7.67, 6.64, 11.48], [-7.67, 2.22, 13.05], [0.0, 0.0, 13.84], [-5.76, 1.11, 14.62], [0.0, 0.0, 16.19], [-5.76, 1.11, 16.97], [-7.67, 2.22, 17.75], [-5.75, 1.11, 19.32], [-0.02, 2.22, 20.11], [0.0, 6.65, 20.85], [-0.05, 2.23, 22.46], [-7.62, 6.59, 23.13], [-5.8, 1.08, 23.95], [-1.91, 3.33, 6.77], [-7.67, 4.43, 7.58], [-1.91, 5.54, 8.37], [-7.67, 4.43, 9.91], [-1.92, 5.54, 10.69], [-1.92, 3.32, 11.48], [-1.92, 5.54, 13.05], [-1.92, 3.32, 13.84], [-7.67, 4.43, 14.62], [-1.92, 3.32, 16.19], [-7.67, 4.43, 16.97], [-1.92, 5.54, 17.75], [-7.67, 4.43, 19.32], [-1.92, 5.52, 20.1], [-1.93, 3.32, 20.89], [-1.92, 5.51, 22.43], [-1.92, 3.37, 23.4], [-7.59, 4.46, 24.04], [-6.75, 1.91, 46.44], [-0.65, 5.43, 46.45], [-0.65, 0.89, 46.15], [-0.03, 3.43, 46.97], [-6.81, 5.47, 45.35], [-2.03, 4.96, 45.3], [-3.39, 1.53, 44.57], [-6.33, 2.4, 44.64], [-5.29, 6.65, 43.51], [-4.3, 4.05, 43.87], [-4.71, 2.02, 43.42], [-6.72, 5.45, 43.22], [-2.93, 5.24, 43.34], [-1.13, 2.03, 43.12], [-1.6, 4.01, 42.73], [-0.54, 6.59, 43.06], [-7.38, 2.33, 41.89], [-2.53, 1.55, 41.91], [-3.59, 4.95, 41.31], [-6.43, 5.81, 41.16], [-5.46, 3.34, 40.32], [-4.43, 0.75, 40.31], [-4.94, 5.37, 40.05], [-6.86, 2.15, 39.87], [-3.03, 1.93, 39.87], [-1.11, 5.36, 39.72], [-1.58, 0.75, 39.5], [-0.64, 3.33, 39.5], [-7.35, 5.72, 38.54], [-2.54, 5.01, 38.55], [-3.51, 1.56, 37.85], [-6.37, 2.53, 37.84], [-5.46, 0.02, 36.95], [-4.43, 4.07, 36.95], [-4.94, 2.04, 36.69], [-6.86, 5.48, 36.51], [-3.03, 5.25, 36.51], [-1.11, 2.04, 36.35], [-1.58, 4.07, 36.13], [-0.64, 0.01, 36.14], [-7.35, 2.4, 35.18], [-2.54, 1.69, 35.18], [-3.51, 4.89, 34.48], [-6.37, 5.85, 34.48], [-5.46, 3.34, 33.59], [-4.43, 0.75, 33.58], [-4.94, 5.37, 33.32], [-6.86, 2.15, 33.14], [-3.03, 1.93, 33.14], [-1.11, 5.36, 32.99], [-1.58, 0.75, 32.77], [-0.64, 3.33, 32.77], [-7.46, 5.73, 31.7], [-2.61, 4.95, 31.91], [-3.52, 1.72, 31.1], [-6.33, 2.63, 31.11], [-5.51, 0.13, 30.41], [-4.38, 4.13, 29.99], [-4.97, 2.05, 29.93], [-6.78, 5.54, 29.72], [-2.88, 5.27, 29.86], [-0.92, 2.08, 29.56], [-1.45, 4.08, 29.61], [-0.49, 0.01, 29.14], [-7.28, 2.52, 28.39], [-2.43, 1.75, 28.28], [-3.0, 5.14, 27.77], [-5.73, 6.1, 27.84], [-2.41, 2.91, 25.71], [-3.72, 0.43, 25.98], [-4.47, 5.4, 26.67], [-1.97, 1.31, 26.43]], "largest_force_eV_per_A": 0.136}, "notes_on_the_results": {"warnings": ["The slab of TeO₂ carries a field, by which its levels are put 0.20 eV lower at the interface than in its middle. The values are less sure for that.", "The interface has rearranged, moving an atom of O in TeO₂ by 3.3 Å. The work includes that, and another search could end elsewhere."]}, "run_times": ["structure search with the learned potential PET-MAD and D3 (144 atoms): 384 s on 16 vCPUs (AMD EPYC).", "r²SCAN+rVV10 potentials and edges of a bulk crystal in our DFT code, 2 runs (3 to 12 atoms): 5 to 9 s each on 16 vCPUs (AMD EPYC, Intel Xeon).", "HSE06 band edges of a bulk crystal in our DFT code, 2 runs (3 to 12 atoms): 5 to 10 s each on 16 vCPUs (AMD EPYC, Intel Xeon).", "r²SCAN+rVV10 relaxation of a slab in our DFT code, 5 runs (72 to 144 atoms): 71 to 1,823 s each on 16 vCPUs (AMD EPYC, Intel Xeon).", "r²SCAN+rVV10 single point of a slab in our DFT code, 5 runs (72 to 144 atoms): 36 to 278 s each on 16 vCPUs (AMD EPYC, Intel Xeon)."]}